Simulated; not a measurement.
{"formula": "MnIr6In5", "space_group": "Cmmm", "property": "plasma frequency and Fermi velocity", "method": {"name": "r²SCAN", "program": "The DFT code and BoltzTraP2 26.3.1", "known_error": "In our tests on 28 metals, its plasma frequencies missed the measured ones by 13% in the median and were mostly too high, most of all in the magnets Fe and FeSn, at 1.7 and 2.6 times the measured."}, "notes": ["BoltzTraP2 interpolated the bands from 478 irreducible k-points. The sums over the Fermi surface are at 300 K, without spin–orbit coupling. The plasma frequency is Drude's, unscreened. All electrons are taken to have one mean free path λ, which isn't calculated. Correlations that make electrons heavier are left out.", "These are the figures of the magnetic order that is given, and can change much with that order.", "The remaining notes are on the crystal's structure and ground state.", "r²SCAN can give a metal moments that are too large, or that the real one lacks, and can choose the wrong order."], "structure": {"cell": {"a": 4.518, "b": 13.56, "c": 6.4}, "sites": [["Mn", "2a", 0, 0, 0], ["Ir", "4l", 0, 0.5, 0.2476], ["Ir", "8n", 0, 0.1654, 0.2466], ["In", "2d", 0, 0, 0.5], ["In", "4i", 0, 0.3363, 0], ["In", "4j", 0, 0.3328, 0.5]], "relaxed_in": "r²SCAN", "starting_structure": "a guess, made by putting other elements into a known structure and scaling its cell"}, "values": {"plasma_frequency_eV": 3.92, "rms_fermi_velocity_1e5_m_per_s": 7.38, "resistivity_times_mean_free_path_1e-16_ohm_m2": 26.9, "lowest_plasma_frequency_eV": 3.54, "highest_plasma_frequency_eV": 4.29, "resistivity_times_mean_free_path_along_best_axis_1e-16_ohm_m2": 23.1, "resistivity_times_mean_free_path_along_worst_axis_1e-16_ohm_m2": 30.8, "spin_polarisation_of_current_percent": 9}, "ground_state": {"method": "r²SCAN", "program": "dft", "energy_above_hull_meV_per_atom": 77, "magnetic_order": "ferromagnetic"}, "notes_on_the_results": {"notes": ["The plasma frequency is 4.29 eV along a, 3.91 along b and 3.54 along c, with a root mean square of 3.92.", "The resistivity times λ is 23.1 × 10⁻¹⁶ Ω m² along a, 28.0 along b and 30.8 along c, with a harmonic mean of 26.9.", "The mean plasma frequency is 2.89 eV for the majority spin and 2.65 eV for the minority spin, which add in squares. In these sums the two spins have 0.10 and 0.07 states per eV and atom, with root-mean-square velocities of 7.06 and 7.84 × 10⁵ m/s. With one relaxation time, the current's spin polarisation is 9%, in favour of the majority spin."]}, "run_times": {"this_property": ["r²SCAN single point with band energies, 5 runs (12 atoms, 640 k-points, spin-polarised): from 22 s (bands at 192 k-points) to 88 s (bands at 478 k-points) on 16 vCPUs, summing to 3.5 min.", "BoltzTraP2, band interpolation and Boltzmann transport, 3 runs (12 atoms, 17 bands): from 18 s (80 irreducible k-points) to 31 s (478 irreducible k-points) on 4 vCPUs (AMD EPYC), summing to 75 s.", "Together these used 61 vCPU-minutes."]}}